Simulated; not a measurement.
{"series": "Selective deposition: RuCp₂ [bis(cyclopentadienyl)ruthenium] on a layer of each inhibitor on methylated amorphous SiO₂ (a model of SiOCH), with 2.8 Si–CH₃ and 1.4 OH per nm²", "what_changes": "the inhibitor", "about": "These values are gathered from the members' own records, and the series may have further members that aren't given here. A pair of members is compared in the methods that have both. The methods disagree on it if two put it in opposite orders, each by more than any stated margin, and it's otherwise too close to tell if one is within that margin. Signs are counted likewise. A percentage is null where the mean size is within the margin. Agreement between methods doesn't show that they're right.", "quantities": [{"quantity": "the whole precursor's adsorption energy on the full layer, in eV", "methods_and_checks": ["Plane-wave PAW DFT on slabs in the DFT code. Learned potentials proposed the structures, r²SCAN+rVV10 converged them, and any other method is a single point on those. Energies have no zero-point terms. Each member has the fastest of its searched reactions, by transition-state theory at 250 °C and 10 Pa, so the sort can change along the series. A product can fall back until its by-product leaves, or until a further step uses it up, which is assumed to take a second. An H atom that splits off an arriving molecule on a metal is assumed not to return. The layer is one packing in a small periodic cell, on an ideal slab, and a missing molecule repeats in every cell. A real layer has a range of gaps, and boundaries and dirt, and can spread aside to make room. A co-reactant can also change it, as by hydrolysing a silane's remaining ligands. So these numbers don't say whether a real film grows. No barrier in a layer has been checked against a measurement. Forty cases on layers were searched again, from another seed and with twice the effort. In r²SCAN+rVV10, 76 bound states moved by 0.06 eV on average (5% of the binding), and three were lower by 0.2 to 0.9 eV. 126 reactions' tops moved by 0.15 eV (13% of their mean distance from the gas's level): 12 were lower by 0.2 to 1.3 eV, and 14 higher by 0.2 to 1.0. So the fastest rate at 250 °C moved over a hundredfold on 17 of 75 faces. Both searches share their potentials and their rules for sites, and can miss the same path. These are calculated steps on ideal slabs, and no forecast of whether or where a film grows, even where the methods agree. A rule that we built on such steps called 22 of 50 published cases of selective deposition rightly (44%), where always saying “no selectivity” gets 25."], "members": [{"member": "AcOH [acetic acid]", "r²SCAN+rVV10": -0.57, "rev-vdW-DF2": -0.51, "optB88-vdW": -0.73, "HSE06-D3(BJ)": -0.65, "ωB97M-V": -0.63}, {"member": "BuPO₃H₂ [butylphosphonic acid]", "r²SCAN+rVV10": -0.77, "rev-vdW-DF2": -0.67, "optB88-vdW": -0.93, "HSE06-D3(BJ)": -0.85, "ωB97M-V": -0.82}, {"member": "SiMe₂(NMe₂)₂ [bis(dimethylamino)dimethylsilane]", "r²SCAN+rVV10": -0.62, "rev-vdW-DF2": -0.57, "optB88-vdW": -0.81, "HSE06-D3(BJ)": -0.71, "ωB97M-V": -0.7}, {"member": "SiMe₃(NMe₂) [(dimethylamino)trimethylsilane]", "r²SCAN+rVV10": -0.61, "rev-vdW-DF2": -0.56, "optB88-vdW": -0.79, "HSE06-D3(BJ)": -0.71, "ωB97M-V": -0.69}], "agreement": {"margin": 0.1, "all methods": {"on_each_member's_sign": {"agree": 4, "disagree": 0}, "on_each_pair's_order": {"agree": 2, "disagree": 0, "too_close_to_tell": 4}}, "rev-vdW-DF2 against r²SCAN+rVV10": {"on_each_member's_sign": {"agree": 4, "disagree": 0}, "on_each_pair's_order": {"agree": 2, "disagree": 0, "too_close_to_tell": 4}, "mean_difference": 0.065, "mean_absolute_difference_as_percent_of_the_mean_size": 10.1, "mean_absolute_difference_in_changes_between_members_as_percent_of_their_mean_size": 26.2}, "optB88-vdW against r²SCAN+rVV10": {"on_each_member's_sign": {"agree": 4, "disagree": 0}, "on_each_pair's_order": {"agree": 3, "disagree": 0, "too_close_to_tell": 3}, "mean_difference": -0.173, "mean_absolute_difference_as_percent_of_the_mean_size": 26.8, "mean_absolute_difference_in_changes_between_members_as_percent_of_their_mean_size": 18.0}, "HSE06-D3(BJ) against r²SCAN+rVV10": {"on_each_member's_sign": {"agree": 4, "disagree": 0}, "on_each_pair's_order": {"agree": 3, "disagree": 0, "too_close_to_tell": 3}, "mean_difference": -0.0875, "mean_absolute_difference_as_percent_of_the_mean_size": 13.6, "mean_absolute_difference_in_changes_between_members_as_percent_of_their_mean_size": 11.5}, "ωB97M-V against r²SCAN+rVV10": {"on_each_member's_sign": {"agree": 4, "disagree": 0}, "on_each_pair's_order": {"agree": 3, "disagree": 0, "too_close_to_tell": 3}, "mean_difference": -0.0675, "mean_absolute_difference_as_percent_of_the_mean_size": 10.5, "mean_absolute_difference_in_changes_between_members_as_percent_of_their_mean_size": 18.0}}}, {"quantity": "the energy of the fastest reaction's top on the full layer, from the reactants, in eV", "methods_and_checks": ["Plane-wave PAW DFT on slabs in the DFT code. Learned potentials proposed the structures, r²SCAN+rVV10 converged them, and any other method is a single point on those. Energies have no zero-point terms. Each member has the fastest of its searched reactions, by transition-state theory at 250 °C and 10 Pa, so the sort can change along the series. A product can fall back until its by-product leaves, or until a further step uses it up, which is assumed to take a second. An H atom that splits off an arriving molecule on a metal is assumed not to return. The layer is one packing in a small periodic cell, on an ideal slab, and a missing molecule repeats in every cell. A real layer has a range of gaps, and boundaries and dirt, and can spread aside to make room. A co-reactant can also change it, as by hydrolysing a silane's remaining ligands. So these numbers don't say whether a real film grows. No barrier in a layer has been checked against a measurement. Forty cases on layers were searched again, from another seed and with twice the effort. In r²SCAN+rVV10, 76 bound states moved by 0.06 eV on average (5% of the binding), and three were lower by 0.2 to 0.9 eV. 126 reactions' tops moved by 0.15 eV (13% of their mean distance from the gas's level): 12 were lower by 0.2 to 1.3 eV, and 14 higher by 0.2 to 1.0. So the fastest rate at 250 °C moved over a hundredfold on 17 of 75 faces. Both searches share their potentials and their rules for sites, and can miss the same path. These are calculated steps on ideal slabs, and no forecast of whether or where a film grows, even where the methods agree. A rule that we built on such steps called 22 of 50 published cases of selective deposition rightly (44%), where always saying “no selectivity” gets 25."], "members": [{"member": "AcOH [acetic acid]", "note": "O–H* + RuCp₂ → O–Ru(C₅H₅)* + CpH.", "r²SCAN+rVV10": 1.96, "rev-vdW-DF2": 1.96, "optB88-vdW": 1.62, "HSE06-D3(BJ)": 2.09, "ωB97M-V": 2.26}, {"member": "BuPO₃H₂ [butylphosphonic acid]", "note": "[C₄H₉O₃P]H* + RuCp₂ → [C₄H₉O₃P]Ru(C₅H₅)* + CpH, where the inhibitor's group is in square brackets.", "r²SCAN+rVV10": 1.46, "rev-vdW-DF2": 1.4, "optB88-vdW": 1.15, "HSE06-D3(BJ)": 1.6, "ωB97M-V": 1.86}, {"member": "SiMe₂(NMe₂)₂ [bis(dimethylamino)dimethylsilane]", "note": "O–H* + RuCp₂ → O–Ru(C₅H₅)* + CpH.", "r²SCAN+rVV10": 1.9, "rev-vdW-DF2": 1.9, "optB88-vdW": 1.53, "HSE06-D3(BJ)": 2.03, "ωB97M-V": 2.18}, {"member": "SiMe₃(NMe₂) [(dimethylamino)trimethylsilane]", "note": "O–H* + RuCp₂ → O–Ru(C₅H₅)* + CpH.", "r²SCAN+rVV10": 1.92, "rev-vdW-DF2": 1.93, "optB88-vdW": 1.56, "HSE06-D3(BJ)": 2.06, "ωB97M-V": 2.2}], "agreement": {"margin": 0.1, "all methods": {"on_each_member's_sign": {"agree": 4, "disagree": 0}, "on_each_pair's_order": {"agree": 3, "disagree": 0, "too_close_to_tell": 3}}, "rev-vdW-DF2 against r²SCAN+rVV10": {"on_each_member's_sign": {"agree": 4, "disagree": 0}, "on_each_pair's_order": {"agree": 3, "disagree": 0, "too_close_to_tell": 3}, "mean_difference": -0.0125, "mean_absolute_difference_as_percent_of_the_mean_size": 1.0, "mean_absolute_difference_in_changes_between_members_as_percent_of_their_mean_size": 13.8}, "optB88-vdW against r²SCAN+rVV10": {"on_each_member's_sign": {"agree": 4, "disagree": 0}, "on_each_pair's_order": {"agree": 3, "disagree": 0, "too_close_to_tell": 3}, "mean_difference": -0.345, "mean_absolute_difference_as_percent_of_the_mean_size": 19.1, "mean_absolute_difference_in_changes_between_members_as_percent_of_their_mean_size": 13.2}, "HSE06-D3(BJ) against r²SCAN+rVV10": {"on_each_member's_sign": {"agree": 4, "disagree": 0}, "on_each_pair's_order": {"agree": 3, "disagree": 0, "too_close_to_tell": 3}, "mean_difference": 0.135, "mean_absolute_difference_as_percent_of_the_mean_size": 7.5, "mean_absolute_difference_in_changes_between_members_as_percent_of_their_mean_size": 2.6}, "ωB97M-V against r²SCAN+rVV10": {"on_each_member's_sign": {"agree": 4, "disagree": 0}, "on_each_pair's_order": {"agree": 3, "disagree": 0, "too_close_to_tell": 3}, "mean_difference": 0.315, "mean_absolute_difference_as_percent_of_the_mean_size": 17.4, "mean_absolute_difference_in_changes_between_members_as_percent_of_their_mean_size": 25.0}}}]}